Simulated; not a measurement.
{"series": "In clusters on bare RuO₂(110)", "what_changes": "the number of atoms", "about": "These values are gathered from the members' own records, and the series may have further members that aren't given here. A pair of members is compared in the methods that have both. The methods disagree on it if two put it in opposite orders, each by more than any stated margin, and it's otherwise too close to tell if one is within that margin. Signs are counted likewise. A percentage is null where the mean size is within the margin. Agreement between methods doesn't show that they're right.", "quantities": [{"quantity": "binding of the last atom, against a lone adatom, in eV", "methods_and_checks": ["Slab DFT in our DFT code, on the lowest flat and heaped clusters that a search with learned potentials and DFT found. Each semilocal method relaxed those, and any hybrid's or VASP's values are single points. A positive binding is a gain. One that breaks or much stretches a bond of the slab counts as reacted, and is used only where no other was found, or where most clusters react. A cluster is heaped if an atom sits on top of others, or stands over 1.2 Å above one and clearly further from the slab, so an upright one counts. Any other is called flat, and can be tilted, puckered or even three-dimensional. Either may be a saddle. This method missed our own marks against measurements. In r²SCAN+rVV10, dimers' binding on metals had a median error of 47% (0.09 eV; always guessing the measured median gives 34%), too strong in 6 of 14, with the right sign in 10 of 11 changes over 0.1 eV. Lone atoms' binding, nearly all on metals, had a median error of 26% (0.53 eV; always guessing the measured median gives 15%), too strong in 21 of 26, with the right sign in 48 of 62 changes over 0.1 eV. Whether the flat cluster of six is the lower gave the observed wetting in 50 of 59 pairs, and wrongly said 'wets' in 9 and 'does not wet' in 0, while guessing that metals alone are wetted gets 50. No nitride, silica or passivated face was among these. The search can miss a form's lowest cluster, and the slab, its mesh or a sheet's cell can be too small. A search of twice the effort from another seed, on 25 random pairs whose surface mostly stays intact, ended over 0.1 eV lower for 8 of 129 structures and as much higher for 1 (by at most 1.2 eV, or 11% of that one's binding against free atoms). It found 6 forms that the first hadn't, and missed 3. With a denser mesh (and a metal one layer thicker) or a wider sheet, the binding per atom of 12 clusters of four against free atoms moved by at most 0.09 eV (2%). Heaped less flat moved by at most 0.11 eV (10% of its mean size), but for one case whose new search missed the lowest heap, by 2.0 eV."], "members": [{"member": "2 atoms", "note": "Its own record lists doubts.", "PBEsol": 0.04, "r²SCAN+rVV10": -0.26}, {"member": "3 atoms", "note": "Its own record lists doubts.", "PBEsol": -0.1}, {"member": "4 atoms", "note": "Its own record lists doubts.", "PBEsol": 0.0}, {"member": "5 atoms", "note": "Its own record lists doubts.", "PBEsol": -0.07, "r²SCAN+rVV10": -0.07}, {"member": "6 atoms", "note": "Its own record lists doubts.", "PBEsol": -0.41, "r²SCAN+rVV10": -0.36}], "agreement": {"margin": 0.05, "r²SCAN+rVV10 against PBEsol": {"on_each_member's_sign": {"agree": 2, "disagree": 0, "too_close_to_tell": 1}, "on_each_pair's_order": {"agree": 2, "disagree": 1}, "mean_difference": -0.0833, "mean_absolute_difference_as_percent_of_the_mean_size": 67.3, "mean_absolute_difference_in_changes_between_members_as_percent_of_their_mean_size": 77.8}}}, {"quantity": "heaped less flat, for the whole cluster (positive if flat is lower), in eV", "methods_and_checks": ["Slab DFT in our DFT code, on the lowest flat and heaped clusters that a search with learned potentials and DFT found. Each semilocal method relaxed those, and any hybrid's or VASP's values are single points. A positive binding is a gain. One that breaks or much stretches a bond of the slab counts as reacted, and is used only where no other was found, or where most clusters react. A cluster is heaped if an atom sits on top of others, or stands over 1.2 Å above one and clearly further from the slab, so an upright one counts. Any other is called flat, and can be tilted, puckered or even three-dimensional. Either may be a saddle. This method missed our own marks against measurements. In r²SCAN+rVV10, dimers' binding on metals had a median error of 47% (0.09 eV; always guessing the measured median gives 34%), too strong in 6 of 14, with the right sign in 10 of 11 changes over 0.1 eV. Lone atoms' binding, nearly all on metals, had a median error of 26% (0.53 eV; always guessing the measured median gives 15%), too strong in 21 of 26, with the right sign in 48 of 62 changes over 0.1 eV. Whether the flat cluster of six is the lower gave the observed wetting in 50 of 59 pairs, and wrongly said 'wets' in 9 and 'does not wet' in 0, while guessing that metals alone are wetted gets 50. No nitride, silica or passivated face was among these. The search can miss a form's lowest cluster, and the slab, its mesh or a sheet's cell can be too small. A search of twice the effort from another seed, on 25 random pairs whose surface mostly stays intact, ended over 0.1 eV lower for 8 of 129 structures and as much higher for 1 (by at most 1.2 eV, or 11% of that one's binding against free atoms). It found 6 forms that the first hadn't, and missed 3. With a denser mesh (and a metal one layer thicker) or a wider sheet, the binding per atom of 12 clusters of four against free atoms moved by at most 0.09 eV (2%). Heaped less flat moved by at most 0.11 eV (10% of its mean size), but for one case whose new search missed the lowest heap, by 2.0 eV."], "members": [{"member": "3 atoms", "note": "Its own record lists doubts.", "PBEsol": 0.88}, {"member": "4 atoms", "note": "Its own record lists doubts.", "PBEsol": 0.48, "r²SCAN+rVV10": 0.52, "RPBE": 0.37}, {"member": "5 atoms", "note": "Its own record lists doubts.", "PBEsol": 0.59}, {"member": "6 atoms", "note": "Its own record lists doubts.", "PBEsol": 0.35, "r²SCAN+rVV10": 0.51}], "agreement": {"margin": 0.05, "all methods": {"on_each_member's_sign": {"agree": 2, "disagree": 0}, "on_each_pair's_order": {"agree": 0, "disagree": 0, "too_close_to_tell": 1}}, "r²SCAN+rVV10 against PBEsol": {"on_each_member's_sign": {"agree": 2, "disagree": 0}, "on_each_pair's_order": {"agree": 0, "disagree": 0, "too_close_to_tell": 1}, "mean_difference": 0.1, "mean_absolute_difference_as_percent_of_the_mean_size": 24.1, "mean_absolute_difference_in_changes_between_members_as_percent_of_their_mean_size": 92.3}}}]}